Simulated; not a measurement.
{"formula": "AgP10", "space_group": "P-1", "property": "band gap", "method": {"name": "HSE06, without phonons or spin–orbit coupling, but for the values that name the coupling", "program": "dft", "known_error": "In our tests on 80 compounds of Cu or Ag, HSE06 missed the measured gap by 0.35 eV on average, and was usually too narrow."}, "notes": ["HSE06's band edges were sought on its k-mesh, at points where the ground state's bands lie at or near their edges, and where its own levels pointed to a narrower gap. So a place that symmetry doesn't fix is usually taken from those bands, and is only rough.", "Coordinates of k are in the reciprocal axes of the conventional cell."], "values": {"band_gap_eV": 1.66, "gap_type": "indirect", "valence_top_at": "near k = (0.03, 0.08, −0.24)", "conduction_bottom_at": "near k = (0.36, 0.15, −0.37)", "least_direct_gap_eV": 1.72, "least_direct_gap_at": "near k = (0.25, 0.15, −0.33)", "band_gap_with_spin_orbit_eV": 1.65}, "structure": {"cell": {"a": 7.45, "b": 11.7, "c": 12.007, "alpha": 67.09, "beta": 83.94, "gamma": 84.68}, "sites": [["Ag", "2i", 0.2275, 0.1263, 0.4631], ["Ag", "2i", 0.2226, 0.8252, 0.7658], ["P", "2i", 0.0644, 0.3094, 0.9142], ["P", "2i", 0.0625, 0.5402, 0.686], ["P", "2i", 0.0729, 0.8213, 0.4548], ["P", "2i", 0.0796, 0.0905, 0.1885], ["P", "2i", 0.1712, 0.8885, 0.2583], ["P", "2i", 0.1759, 0.6246, 0.497], ["P", "2i", 0.1811, 0.1189, -0.0008], ["P", "2i", 0.1919, 0.3515, 0.7296], ["P", "2i", 0.2227, 0.4265, 0.9752], ["P", "2i", 0.2304, 0.5996, 0.7952], ["P", "2i", 0.2482, 0.2005, 0.2389], ["P", "2i", 0.2459, 0.896, 0.5387], ["P", "2i", 0.4679, 0.9012, 0.2655], ["P", "2i", 0.4712, 0.6367, 0.5131], ["P", "2i", 0.4781, 0.1425, 0.006], ["P", "2i", 0.4974, 0.4269, 0.2912], ["P", "2i", 0.5021, 0.6556, 0.0583], ["P", "2i", 0.5042, 0.1617, 0.5359], ["P", "2i", 0.4915, 0.3743, 0.7497], ["P", "2i", 0.5055, 0.893, 0.8004]], "relaxed_in": "r²SCAN+rVV10", "starting_structure": "a guess, made by putting other elements into another crystal's structure, and relaxing or resizing it with learned potentials"}, "ground_state": {"method": "r²SCAN+rVV10", "program": "dft", "energy_above_hull_meV_per_atom": 4, "band_gap_eV": 1.17, "magnetic_order": "none"}, "notes_on_the_results": {"notes": ["At their nearest, the two edges' k-points lie 0.30 Å⁻¹ apart.", "The gap with spin–orbit coupling is HSE06's, less the 0.01 eV that the coupling takes from the gap in r²SCAN on this structure."]}, "run_times": {"this_property": ["HSE06 single point with band energies (44 atoms, 8 k-points, bands at 8 k-points): 57 s on 32 vCPUs (AMD EPYC).", "r²SCAN single point, 2 runs (44 atoms): 7 s (12 k-points) and 21 s (45 k-points) on 16 vCPUs (AMD EPYC).", "r²SCAN single point with band energies, 4 runs (44 atoms, 12 k-points): from 25 s (bands at 30 k-points) to 78 s (bands at 107 k-points) on 16 vCPUs (AMD EPYC), summing to 3.2 min.", "r²SCAN+SOC single point with band energies (44 atoms, 12 k-points, with a search for the band edges over many further k-points): 45 s on 16 vCPUs (AMD EPYC).", "Together these used 1.7 vCPU-hours.", "Of these, the runs added for a study of the band edges with spin–orbit coupling (methods run: r²SCAN, r²SCAN+SOC) used 71 vCPU-minutes.", "A calculation may also rest on runs that weren't added for it."]}}